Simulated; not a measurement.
{"formula": "La4NiGa12", "space_group": "Im-3m", "property": "plasma frequency and Fermi velocity", "method": {"name": "r²SCAN", "program": "The DFT code and BoltzTraP2 26.3.1", "known_error": "In our tests on 28 metals, its plasma frequencies missed the measured ones by 13% in the median and were mostly too high, most of all in the magnets Fe and FeSn, at 1.7 and 2.6 times the measured."}, "notes": ["BoltzTraP2 interpolated the bands from 1059 irreducible k-points. The sums over the Fermi surface are at 300 K, without spin–orbit coupling. The plasma frequency is Drude's, unscreened. All electrons are taken to have one mean free path λ, which isn't calculated. Correlations that make electrons heavier are left out."], "structure": {"cell": {"a": 8.861}, "sites": [["La", "8c", 0.25, 0.25, 0.25], ["Ni", "2a", 0, 0, 0], ["Ga", "12d", 0.25, 0, 0.5], ["Ga", "12e", 0.2909, 0, 0]], "relaxed_in": "r²SCAN", "starting_structure": "a guess, made by putting other elements into another crystal's structure, and relaxing or resizing it with learned potentials"}, "values": {"plasma_frequency_eV": 3.4, "rms_fermi_velocity_1e5_m_per_s": 5.85, "resistivity_times_mean_free_path_1e-16_ohm_m2": 26.5}, "ground_state": {"method": "r²SCAN", "program": "dft", "energy_above_hull_meV_per_atom": 137, "magnetic_order": "none"}, "notes_on_the_results": {"notes": ["On their own k-mesh, these sums have 0.26 states per eV and atom at the Fermi level."]}, "run_times": {"this_property": ["r²SCAN single point with band energies (17 atoms, 5×5×5 k-mesh, bands at 16 k-points): 12 s on 4 vCPUs (AMD EPYC).", "r²SCAN single point with band energies, 10 runs (17 atoms, 5×5×5 k-mesh): from 10 s (bands at 35 k-points) to 2.0 min (bands at 1,059 k-points) on 16 vCPUs, summing to 7.9 min.", "BoltzTraP2, band interpolation and Boltzmann transport, 6 runs (17 atoms): from 3 s (6 bands, 16 irreducible k-points) to 23 s (7 bands, 1,059 irreducible k-points) on 4 vCPUs, summing to 53 s.", "Together these used 2.2 vCPU-hours."]}}